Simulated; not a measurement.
{"formula": "BaPd4Zn8", "space_group": "I4/mmm", "property": "plasma frequency and Fermi velocity", "method": {"name": "r²SCAN", "program": "The DFT code and BoltzTraP2 26.3.1", "known_error": "In our tests on 28 metals, its plasma frequencies missed the measured ones by 13% in the median and were mostly too high, most of all in the magnets Fe and FeSn, at 1.7 and 2.6 times the measured."}, "notes": ["BoltzTraP2 interpolated the bands from 4284 irreducible k-points. The sums over the Fermi surface are at 300 K, without spin–orbit coupling. The plasma frequency is Drude's, unscreened. All electrons are taken to have one mean free path λ, which isn't calculated. Correlations that make electrons heavier are left out."], "values": {"plasma_frequency_eV": 5.25, "rms_fermi_velocity_1e5_m_per_s": 6.81, "resistivity_times_mean_free_path_1e-16_ohm_m2": 12.9, "lowest_plasma_frequency_eV": 3.53, "highest_plasma_frequency_eV": 5.92, "resistivity_times_mean_free_path_along_best_axis_1e-16_ohm_m2": 10.4, "resistivity_times_mean_free_path_along_worst_axis_1e-16_ohm_m2": 25.5}, "structure": {"cell": {"a": 8.92, "c": 5.453}, "sites": [["Ba", "2a", 0, 0, 0], ["Pd", "8f", 0.25, 0.25, 0.25], ["Zn", "8i", 0.3543, 0, 0], ["Zn", "8j", 0.2627, 0.5, 0]], "relaxed_in": "r²SCAN", "starting_structure": "a guess, made by putting other elements into a known structure and scaling its cell"}, "ground_state": {"method": "r²SCAN", "program": "dft", "energy_above_hull_meV_per_atom": 91, "magnetic_order": "none"}, "notes_on_the_results": {"notes": ["The plasma frequency is 5.92 eV in the ab plane and 3.53 along c, with a root mean square of 5.25. On their own k-mesh, these sums have 0.38 states per eV and atom at the Fermi level.", "The resistivity times λ is 10.4 × 10⁻¹⁶ Ω m² in the ab plane and 25.5 along c, with a harmonic mean of 12.9."]}, "run_times": {"this_property": ["r²SCAN single point with band energies (13 atoms, 256 k-points, bands at 46 k-points): 14 s on 4 vCPUs (AMD EPYC).", "r²SCAN single point with band energies, 14 runs (13 atoms, 256 k-points): from 13 s (bands at 120 k-points) to 56 s (bands at 320 k-points) on 16 vCPUs, summing to 7.2 min.", "BoltzTraP2, band interpolation and Boltzmann transport, 5 runs (13 atoms, 7 bands): from 5 s (46 irreducible k-points) to 18 s (1,570 irreducible k-points) on 4 vCPUs (AMD EPYC), summing to 44 s.", "BoltzTraP2, band interpolation and Boltzmann transport (13 atoms, 7 bands, 4,284 irreducible k-points): 2.0 min on 32 vCPUs (AMD EPYC).", "Together these used 3.0 vCPU-hours."]}}